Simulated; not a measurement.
{"property": "segregation of a dopant, solute or vacancy to a planar fault", "host": "SiC", "host_structure": "zinc-blende", "fault": "extrinsic stacking fault on (1 1 1)", "guest": "B on a site of C, at a charge of −1", "series": ["Guests on sites of C at the extrinsic stacking fault on (1 1 1) in zinc-blende SiC"], "definition": "A segregation energy is that of the cell with the guest at a site, less that with it at the reference, 11.6 Å from the fault's middle. A negative one means that the fault binds the guest. The cell has a uniform background of opposite charge, and no free carriers. The record is for this charge alone, which needn't be the stable one. The fault is polar: in r²SCAN an electron's potential energy steps by +0.253 eV across it, as the height rises towards the cation face. So a negative guest lies 0.253 eV higher anywhere above the fault, until free carriers screen the step. Its energies are shifted to count from the crystal on the other side, with the repeated cell's own field taken out. Every method takes r²SCAN's step, so they agree more than they otherwise would.", "method": "r²SCAN, with plane waves and PAW, in a fixed periodic cell of 240 sites, in which the faults lie 25 Å apart and the guest 10.7 Å from its images. The learned potential PET-MAD, which knows no charge, relaxed 24 starts, with the guest or its neighbours pushed off each site. r²SCAN relaxed every atom, from each ideal site, shaken and without symmetry. The plane waves faded out smoothly about a cutoff of 390 eV, with Gaussian smearing of 0.01 eV, and energies are taken to zero width. The k-mesh was 2×2×1, shifted off Γ. The DFT code's search for lower electronic states ran on each final structure, and included magnetic ones. HSE06 and PBEsol repeated the main sites as single points on r²SCAN's structures, at 390 and 390 eV. The structures were scaled by 1.000 for PBEsol, which brings the pure host to that functional's own volume. There is no spin–orbit coupling, and no vibration or temperature. Neighbours are listed out to 2.30 Å, or to 1.22 times the nearest one's distance if that is more.", "known_errors": "No segregation energy has been checked against a measurement. Wider or longer cells moved ten guests' energies by 0.003 eV (3%) on average, and at most by 0.019. A search with about three times the starts, and harder shakes, changed one of 32 cases drawn at random by over 0.01 eV: an interstitial H, by 0.08. None of those guests had a lone pair.", "segregation_energy_on_the_site_nearest_the_fault's_middle_eV": {"r2SCAN": 0.084, "HSE06": 0.089, "PBEsol": 0.08}, "agreement": "The methods agree on the sign. They span 0.009, or 11% of their mean size.", "lowest_site_near_the_fault": {"height_ang": -4.1, "segregation_energy_eV": {"r2SCAN": -0.036, "HSE06": -0.037, "PBEsol": -0.037}}, "sites": [{"height_ang": 0.94, "segregation_energy_eV": {"r2SCAN": 0.084, "HSE06": 0.089, "PBEsol": 0.08}, "r2SCAN": {"without_the_guest": {"stacking": "cubic", "neighbours_ang": "4 Si at 1.888", "bader_charge_e": -2.89}, "neighbours_ang": "4 Si at 1.908", "move_off_the_site_ang": 0.01, "bader_charge_e": -2.93, "gap_on_a_mesh_that_misses_the_band_edges_eV": 1.65}}, {"height_ang": -1.57, "segregation_energy_eV": {"r2SCAN": 0.098, "HSE06": 0.096, "PBEsol": 0.091}, "r2SCAN": {"without_the_guest": {"stacking": "hexagonal", "neighbours_ang": "3 Si at 1.885, 1 Si at 1.893", "bader_charge_e": -2.89}, "neighbours_ang": "3 Si at 1.905, 1 Si at 1.919", "move_off_the_site_ang": 0.0, "bader_charge_e": -2.92, "gap_on_a_mesh_that_misses_the_band_edges_eV": 1.68}}, {"height_ang": 3.47, "segregation_energy_eV": {"r2SCAN": 0.226}, "r2SCAN": {"without_the_guest": {"stacking": "hexagonal", "neighbours_ang": "3 Si at 1.885, 1 Si at 1.893", "bader_charge_e": -2.89}, "neighbours_ang": "3 Si at 1.905, 1 Si at 1.919", "move_off_the_site_ang": 0.01, "bader_charge_e": -2.92, "gap_on_a_mesh_that_misses_the_band_edges_eV": 1.59}}, {"height_ang": -4.1, "segregation_energy_eV": {"r2SCAN": -0.036, "HSE06": -0.037, "PBEsol": -0.037}, "r2SCAN": {"without_the_guest": {"stacking": "cubic", "neighbours_ang": "4 Si at 1.888", "bader_charge_e": -2.89}, "neighbours_ang": "4 Si at 1.909", "move_off_the_site_ang": 0.0, "bader_charge_e": -2.93, "gap_on_a_mesh_that_misses_the_band_edges_eV": 1.78}}, {"height_ang": 11.01, "segregation_energy_eV": {"r2SCAN": 0.253}, "r2SCAN": {"without_the_guest": {"stacking": "cubic", "neighbours_ang": "4 Si at 1.886", "bader_charge_e": -2.89}, "neighbours_ang": "4 Si at 1.907", "move_off_the_site_ang": 0.0, "bader_charge_e": -2.93, "gap_on_a_mesh_that_misses_the_band_edges_eV": 1.82}}, {"height_ang": -11.64, "role": "the reference", "stands_at_eV": 0.0, "r2SCAN": {"without_the_guest": {"stacking": "cubic", "neighbours_ang": "4 Si at 1.886", "bader_charge_e": -2.89}, "neighbours_ang": "4 Si at 1.907", "move_off_the_site_ang": 0.0, "bader_charge_e": -2.93, "gap_on_a_mesh_that_misses_the_band_edges_eV": 1.9}}], "clean_fault_r2SCAN": {"energy_mJ_per_m2": -1.5, "expansion_along_the_normal_ang": 0.015, "volume_for_each_site_ang3": 10.34}, "perfect_crystal_r2SCAN": {"space_group": "F-43m (216)", "unstrained_cell_to_which_the_indices_refer": {"a_ang": 4.356, "b_ang": 4.356, "c_ang": 4.356, "alpha": 90.0, "beta": 90.0, "gamma": 90.0}, "bulk_modulus_at_fixed_shape_and_sites_GPa": 227, "unstrained_gap_eV": 1.72}, "structures_r2SCAN": {"about": "The atoms are those nearest the guest, in Å from it, with z along the fault's normal.", "cell_ang": [[9.241, -5.336, 0.0], [0.0, 10.671, 0.0], [0.0, 0.0, 25.167]], "at_a_height_of_0.94_ang": ["B 0.000 0.000 0.000", "Si 0.000 0.000 -1.908", "Si 1.559 0.900 0.632", "Si 0.000 -1.800 0.632", "Si -1.559 0.900 0.632", "C 1.558 2.693 -0.003", "C 3.111 0.003 -0.003", "C -1.553 -2.695 -0.003", "C 1.553 -2.695 -0.003", "C -3.111 0.003 -0.003", "C -1.557 2.693 -0.003", "C -1.554 -0.897 -2.546", "C 1.553 -0.897 -2.546", "C 0.000 1.794 -2.546", "C 0.000 -1.799 2.544", "C -1.558 0.900 2.545", "C 1.558 0.900 2.545", "Si 0.000 0.000 3.122"], "at_the_reference": ["B 0.000 0.000 0.000", "Si -1.558 -0.899 0.633", "Si 1.558 -0.899 0.633", "Si 0.000 1.798 0.633", "Si 0.000 0.000 -1.909", "C 1.553 2.695 0.001", "C -1.553 2.695 0.001", "C 3.111 -0.003 0.001", "C -1.558 -2.693 0.001", "C 1.558 -2.693 0.001", "C -3.111 -0.003 0.001", "C 0.000 1.799 2.542", "C 1.555 0.897 -2.545", "C -1.558 -0.900 2.542", "C 1.558 -0.900 2.542", "C 0.000 -1.795 -2.545", "C -1.555 0.897 -2.545"]}, "run_times": ["r²SCAN relaxation of the perfect crystal, in the DFT code (2 atoms): 8 s on 8 vCPUs (AMD EPYC).", "r²SCAN relaxation of a fault, with single points of it and of the perfect crystal, in the DFT code, 2 runs (20 to 38 atoms): 52 to 78 s each on 16 vCPUs (AMD EPYC, Intel Xeon 6975P-C).", "a search of a guest's sites and forms on the learned potential PET-MAD (240 atoms): 131 s on 16 vCPUs (Intel Xeon).", "r²SCAN runs of the wide cell without a guest, in the DFT code, 2 runs (240 atoms): 16 to 117 s each on 16 vCPUs (AMD EPYC 9755).", "r²SCAN relaxation and single point of a guest at one site, in the DFT code, 6 runs (240 atoms): 140 to 335 s each on 16 vCPUs (AMD EPYC, Intel Xeon).", "HSE06 single points on r²SCAN's structures, in the DFT code (240 atoms): 813 s on 32 vCPUs (AMD EPYC).", "PBEsol search for the perfect crystal's volume, in the DFT code (2 atoms): 3 s on 8 vCPUs (AMD EPYC).", "PBEsol single points on r²SCAN's structures, in the DFT code, 4 runs (240 atoms): 90 to 207 s each on 16 vCPUs (Intel Xeon, Intel Xeon 6975P-C)."]}